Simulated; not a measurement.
{"formula": "BeAs2", "space_group": "P2_1/c", "property": "relaxed structure and formation energy", "method": {"name": "r²SCAN", "program": "dft", "known_error": "On compounds other than oxides and halides in our tests, it missed measured formation enthalpies by 0.06 eV per atom and volumes by 1.6% on average. Its competing phases and elements may have used any of our builds. Put on one zero, their energies agreed within 0.13 meV per atom in nine of ten, but about one magnetic run in fifty ended in another state."}, "notes": ["A learned potential took the relaxation's first steps, and DFT finished it. No distortion of lower symmetry was looked for, except any that an order of spins or orbitals brings, so the crystal may be unstable against one.", "The hull is built from a list of measured and predicted phases of these elements, in the same method. Most of those were relaxed by a learned potential and then loosely by DFT, which in a few left the potential's cell as it was.", "A label such as Be1 counts that element's sites, in the structure's order.", "The formation energy is relative to hcp Be and black As (not its usual form)."], "values": {"formation_energy_eV_per_atom": -0.236, "energy_above_hull_meV_per_atom": 0, "cohesive_energy_eV_per_atom": 3.42, "band_gap_eV": 1.01, "gap_is_direct": false, "least_direct_gap_eV": 1.11, "density_g_per_cm3": 4.56, "volume_Å3_per_atom": 19.3, "magnetic_order": "none", "dimensions_of_bonding": 3, "is_polar": false, "nearest_neighbours_Å": {"Be–As": 2.22}, "neighbours": {"Be1": "4 As (2 at 2.22, 1 at 2.24 and 1 at 2.25 Å) [BeAs₄ tetrahedron, angles 105 to 116°]", "Be2": "4 As (1 at 2.26, 2 at 2.27 and 1 at 2.32 Å) [BeAs₄ tetrahedron, angles 105 to 123°]", "As1": "2 Be at 2.22 Å and 2 As at 2.41 and 2.42 Å", "As2": "2 Be at 2.25 and 2.27 Å and 2 As at 2.41 and 2.45 Å", "As3": "2 Be at 2.24 and 2.27 Å and 2 As at 2.42 and 2.45 Å", "As4": "2 Be at 2.26 and 2.32 Å and 2 As at 2.45 Å"}, "shortest_distances_of_other_pairs_Å": {"Be–Be": 3.76}, "lowest_mixture_of_other_formulas": [{"formula": "Be3As2", "space_group": "P-42_1m", "share_of_atoms": 0.556, "formation_energy_eV_per_atom": -0.183, "structure_is_from": "our own calculations"}, {"formula": "As", "share_of_atoms": 0.444}], "energy_above_that_mixture_meV_per_atom": -135}, "structure": {"cell": {"a": 8.656, "b": 7.284, "c": 7.528, "beta": 102.58}, "sites": [["Be", "4e", 0.0925, 0.2488, 0.3983], ["Be", "4e", 0.3852, 0.5955, 0.7214], ["As", "4e", 0.0465, 0.7472, 0.3865], ["As", "4e", 0.241, 0.5046, 0.4462], ["As", "4e", 0.2394, 0.5073, 0.9234], ["As", "4e", 0.3983, 0.5861, 0.224]], "relaxed_in": "r²SCAN", "before_relaxation": {"source": "a guess, made by putting other elements into another crystal's structure, and relaxing or resizing it with learned potentials", "space_group": "P2_1/c", "cell": {"a": 8.682, "b": 7.288, "c": 7.562, "beta": 102.6}, "sites": [["Be", "4e", 0.0923, 0.2489, 0.3981], ["Be", "4e", 0.3864, 0.599, 0.7216], ["As", "4e", 0.0467, 0.7486, 0.3867], ["As", "4e", 0.2407, 0.5049, 0.4473], ["As", "4e", 0.2407, 0.5061, 0.9229], ["As", "4e", 0.3977, 0.5831, 0.2243]]}}, "notes_on_the_results": {"notes": ["Through its 4 As, each Be shares corners with 4 Be (Be–As–Be 116 to 129°).", "Another structure of this formula, one built by analogy with a form of BeP₂, in space group C2/c, lies 2 meV per atom below the crystal, which counts as a tie, and its volume is about 2% smaller.", "The relaxed crystal is itself among the listed phases, one built by analogy with a form of ZnAs₂.", "No moments survive from a start with parallel spins.", "The band gap is indirect, from a point near k = (0, 0.4, 0) to the zone-boundary point k = (0.5, 0.5, 0). The least direct gap lies at Γ. Here k is in the reciprocal axes of the conventional cell.", "At its size, the gap in r²SCAN is typically 20 to 40% too narrow, by our tests, and can be under half the real one."]}, "run_times": {"relaxation_and_ground_state": ["The learned potential PET-MAD, first guess at the structure, which DFT may not use (24 atoms): 8 s on 4 vCPUs (Intel Xeon).", "r²SCAN single point, 2 runs (24 atoms): 10 s (24 k-points, spin-polarised) and 12 s (90 k-points) on 16 vCPUs (AMD EPYC).", "r²SCAN relaxation (24 atoms, 24 k-points, 5 steps): 11 s on 16 vCPUs (AMD EPYC).", "r²SCAN single point with band energies, 4 runs (24 atoms, 24 k-points): from 9 s (bands at 17 k-points) to 20 s (bands at 76 k-points) on 16 vCPUs (AMD EPYC), summing to 52 s.", "Together these used 23 vCPU-minutes."]}}